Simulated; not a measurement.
{"material": "Fm-3m Rh(111) on P-3m1 HfS₂(0001)", "family": "metals on semiconductors and insulators", "design": {"substrate": "HfS2", "film": "Rh", "fit": 1}, "method": "One abrupt interface between two stoichiometric slabs in vacuum, at 0 K, with the film strained to the substrate. Indices are on the axes of each space group's standard setting. Each crystal was relaxed beforehand in r²SCAN+rVV10 in VASP. The learned potential PET-MAD ranked its faces and endings, and with D3 chose the arrangement, and but for magnetic metals and some other magnets set the film's thinning and inner displacements and each slab's far face, which DFT holds as they are. r²SCAN+rVV10 in our DFT code (PAW, 480 eV, dipole correction) relaxed up to 6 Å on each side of the interface, and the same atoms of each slab alone, for up to three pairs of endings. The values are those of the pair with the highest work of separation less the cost of its two cuts, which is the potential's less what the bare slabs gain in DFT. Band edges are those of the unstrained bulk crystals in HSE06, plus any spin–orbit shift from r²SCAN in VASP, lined up by the atoms' potentials in each slab's middle, and followed to the interface along any field there.", "check_against_measurements": {"summary": "The barriers were compared with published measurements on 249 pairs, whatever face was measured and with a pair's two barriers related by its measured gap, and were 0.45 eV off for electrons and 0.53 for holes (root mean square), with the largest misses on wide gaps. Their differences between two substrates under one metal beat predicting none, though for electrons only narrowly without the gaps of over 5 eV, but those between two metals on one substrate didn't: they were 0.44 eV off against 0.38, though 70% of those measured at 0.2 eV or more had the right sign. The works were compared with those of 62 pairs, mostly from liquid drops on ceramics or glass and then raised by 28% (the median by which the solid metals' calculated surface energies exceed their liquids' measured surface tensions), and were 0.76 J/m² too high on average, most of all on nitrides, SiC and diamond, and their differences were worse than predicting none (1.04 against 0.54 J/m²). The dipole is unchecked. Where two metals' barriers were calculated to differ by 0.65 eV or more, the measured difference was typically a third of that, so a ranking of metals is the calculation's, and may not hold in real contacts. The 25 electron barriers that were calculated at 0.6 eV or less, with 1.5 eV or more for holes, were 0.5 eV too low on average. About a fifth of the library was added after this comparison: most of its magnets, ordered alloys and semimetals, every crystal of over 24 atoms, and those with Pr, Nd or a noble gas. Eleven electron barriers with those metals, seven of them Cr's, were then 0.77 eV off, or 0.43 without Cr on BN, which was 2.2 eV too low. Three more were stopped unfinished.", "properties": {"electron barrier": {"bar": "missed, with an error in a change of substrate of 0.63 eV, against a bar of 0.40 and 1.31 for predicting no change", "least_change_taken_as_resolved": "0.65 eV"}, "hole barrier": {"bar": "missed, with an error in a change of substrate of 0.80 eV, against a bar of 0.40 and 1.71 for predicting no change", "least_change_taken_as_resolved": "0.8 eV"}}, "failed": {"a barrier's change between two metals on one substrate": "an error of 0.44 eV, against a bar of 0.40 and 0.38 for predicting no change", "work of separation": "an error in a change of 1.04 J/m², against a bar of 0.45 and 0.54 for predicting no change"}}, "known_limit": "Against measurements of liquid metals on crystals with a gap, this method's works of separation did worse than predicting no change. They are those of ideal, clean faces, and can be many times the measured ones, above all on diamond, SiC and nitrides.", "warnings": ["Nothing tests how far the two crystals would react in time, or whether this interface could be grown. Other faces, endings or oxygen contents can give very different values."], "substrate": {"formula": "HfS2", "space_group": "P-3m1", "lattice_lengths_A": [3.63, 3.63, 5.885], "face": "(0001)", "cells_in_the_ending": 1, "outer_planes_before_relaxing": "S, Hf at 1.4 Å, S at 2.9 Å", "on_the_relaxed_bare_face": "each element's outermost atom lies at a depth of 0.0 Å for S and 1.4 Å for Hf", "hse06_gap_eV": 1.85, "r2scan_rvv10_gap_without_spin_orbit_coupling_eV": 1.33, "spin_orbit_coupling_included": true, "bare_ionisation_energy_eV": 6.81, "bare_electron_affinity_eV": 4.96}, "film": {"formula": "Rh", "space_group": "Fm-3m", "lattice_lengths_A": [3.795, 3.795, 3.795], "face": "(111)", "cells_in_the_ending": 1, "outer_planes_before_relaxing": "Rh, Rh at 2.2 Å", "note": "The lattice lengths are the unstrained crystal's, and the bare levels the strained film's.", "bare_work_function_eV": 5.16}, "fit": "7 cells of Rh(111) on 4 of HfS₂(0001), with [3-1-2] along [11-20], in 45.6 Å² and 90 atoms; the film is strained by +2.3% and +2.3% in the plane and −1.0% along its normal", "values": {"electron_barrier_eV": 0.33, "hole_barrier_eV": 1.51, "work_of_separation_J_per_m2": 1.48, "shortest_distance_across_A": 2.23, "interface_dipole_eV": -0.13}, "standard_errors": {}, "definitions": {"electron_barrier_eV": "The substrate's conduction edge less the Fermi level.", "hole_barrier_eV": "The Fermi level less the substrate's valence edge.", "work_of_separation_J_per_m2": "The energy to part the interface into two relaxed slabs, with the film still strained.", "shortest_distance_across_A": "The shortest distance between an atom of the substrate and one of the film.", "interface_dipole_eV": "How far joining raises the film's levels against the substrate's, from where a common vacuum level puts them."}, "search": ["the learned potential PET-MAD, with D3's dispersion, relaxed 32 placings, and has a work of separation of 1.70 J/m² for this one", "HfS₂ ends, before relaxing and in one cell of its face, in S, Hf at 1.4 Å, S at 2.9 Å"], "other_endings": [], "bonding": "shortest distance across 2.23 Å (Rh–S, the film's atom first); contacts within 1.17 times their covalent radii and 0.7 Å of both atoms' shortest: Rh–S 15.3 per nm² at 2.23–2.41 Å", "structure": {"cell_A": [[7.26, 0.0, 0.0], [-3.63, 6.287, 0.0], [0.0, 0.0, 48.0]], "symbols": "S Hf S S Hf S S Hf S S Hf S S Hf S S Hf S S Hf S S Hf S S Hf S S Hf S S Hf S S Hf S S Hf S S Hf S S Hf S S Hf S Rh Rh Rh Rh Rh Rh Rh Rh Rh Rh Rh Rh Rh Rh Rh Rh Rh Rh Rh Rh Rh Rh Rh Rh Rh Rh Rh Rh Rh Rh Rh Rh Rh Rh Rh Rh Rh Rh Rh Rh Rh Rh", "substrate_atoms": 48, "positions_from_the_learned_potential_A": [[1.81, 1.04, 7.4], [3.62, 6.27, 8.84], [-0.0, 2.09, 10.27], [1.81, 1.05, 13.28], [0.0, 0.0, 14.72], [-0.0, 2.1, 16.15], [1.81, 1.05, 19.17], [0.0, 0.0, 20.6], [-0.0, 2.1, 22.04], [1.87, 1.08, 25.01], [0.03, 0.0, 26.35], [-0.04, 2.07, 27.91], [-0.0, 4.18, 7.4], [5.44, 3.13, 8.84], [-1.82, 5.23, 10.27], [-0.0, 4.19, 13.28], [5.44, 3.14, 14.72], [-1.81, 5.24, 16.15], [-0.0, 4.19, 19.17], [5.44, 3.14, 20.6], [-1.81, 5.24, 22.04], [0.08, 4.11, 25.01], [5.46, 3.1, 26.37], [-1.78, 5.22, 27.72], [5.44, 1.04, 7.4], [-0.01, 6.27, 8.84], [3.63, 2.09, 10.27], [5.44, 1.05, 13.28], [3.63, 0.0, 14.72], [3.63, 2.1, 16.15], [5.44, 1.05, 19.17], [3.63, 0.0, 20.6], [3.63, 2.1, 22.04], [5.48, 1.03, 24.93], [0.07, 6.25, 26.35], [3.7, 2.0, 27.91], [3.63, 4.18, 7.4], [1.81, 3.13, 8.84], [1.81, 5.23, 10.27], [3.63, 4.19, 13.28], [1.81, 3.14, 14.72], [1.81, 5.24, 16.15], [3.63, 4.19, 19.17], [1.81, 3.14, 20.6], [1.81, 5.24, 22.04], [3.61, 4.15, 25.02], [1.85, 3.12, 26.55], [1.9, 5.28, 27.91], [3.93, 1.32, 40.6], [5.49, 1.02, 38.5], [4.97, 2.52, 36.36], [3.94, 1.32, 34.18], [5.49, 1.02, 32.03], [4.95, 2.55, 29.86], [1.34, 0.42, 40.6], [2.9, 0.12, 38.5], [2.37, 1.62, 36.36], [1.33, 0.42, 34.18], [2.91, 0.12, 32.04], [2.4, 1.62, 29.91], [-0.21, 4.91, 40.6], [1.34, 4.61, 38.5], [0.82, 6.11, 36.36], [-0.21, 4.92, 34.18], [1.31, 4.61, 32.03], [0.81, 6.08, 29.87], [2.38, 5.81, 40.6], [3.93, 5.51, 38.5], [-0.22, 0.72, 36.36], [2.37, 5.82, 34.18], [3.92, 5.53, 32.04], [-0.19, 0.73, 29.87], [4.45, 4.01, 40.6], [-1.25, 3.71, 38.5], [-1.77, 5.22, 36.36], [4.45, 4.01, 34.18], [-1.27, 3.7, 32.04], [-1.77, 5.21, 29.95], [-0.73, 2.22, 40.6], [0.82, 1.92, 38.5], [0.3, 3.42, 36.36], [-0.74, 2.21, 34.18], [0.84, 1.9, 32.03], [0.29, 3.39, 29.9], [1.86, 3.12, 40.6], [3.41, 2.81, 38.5], [2.89, 4.32, 36.36], [1.86, 3.12, 34.16], [3.42, 2.84, 32.03], [2.88, 4.33, 29.9]], "relaxed_positions_A": [[1.81, 1.04, 7.4], [3.62, 6.27, 8.84], [-0.0, 2.09, 10.27], [1.81, 1.05, 13.28], [0.0, 0.0, 14.72], [0.0, 2.1, 16.15], [1.81, 1.05, 19.17], [0.0, 0.0, 20.6], [0.0, 2.1, 22.04], [1.88, 1.09, 25.01], [0.03, 0.01, 26.34], [-0.05, 2.07, 27.92], [-0.0, 4.18, 7.4], [5.44, 3.13, 8.84], [-1.82, 5.23, 10.27], [0.0, 4.19, 13.28], [5.44, 3.14, 14.72], [-1.81, 5.24, 16.15], [0.0, 4.19, 19.17], [5.44, 3.14, 20.6], [-1.81, 5.24, 22.04], [0.08, 4.11, 25.02], [5.45, 3.1, 26.35], [-1.78, 5.22, 27.73], [5.44, 1.04, 7.4], [-0.01, 6.27, 8.84], [3.63, 2.09, 10.27], [5.44, 1.05, 13.28], [3.63, 0.0, 14.72], [3.63, 2.1, 16.15], [5.44, 1.05, 19.17], [3.63, 0.0, 20.6], [3.63, 2.1, 22.04], [5.48, 1.03, 24.91], [0.07, 6.25, 26.35], [3.71, 2.0, 27.92], [3.63, 4.18, 7.4], [1.81, 3.13, 8.84], [1.81, 5.23, 10.27], [3.63, 4.19, 13.28], [1.81, 3.14, 14.72], [1.81, 5.24, 16.15], [3.63, 4.19, 19.17], [1.81, 3.14, 20.6], [1.81, 5.24, 22.04], [3.6, 4.16, 25.02], [1.85, 3.12, 26.59], [1.89, 5.29, 27.92], [3.93, 1.32, 40.61], [5.48, 1.01, 38.51], [4.96, 2.52, 36.37], [3.93, 1.33, 34.19], [5.48, 1.02, 32.05], [4.93, 2.56, 29.88], [1.34, 0.42, 40.61], [2.89, 0.12, 38.51], [2.37, 1.62, 36.37], [1.33, 0.42, 34.19], [2.91, 0.13, 32.05], [2.4, 1.63, 29.9], [-0.22, 4.91, 40.61], [1.34, 4.61, 38.51], [0.81, 6.11, 36.37], [-0.22, 4.92, 34.19], [1.31, 4.6, 32.05], [0.8, 6.07, 29.88], [2.37, 5.81, 40.61], [3.93, 5.51, 38.51], [-0.22, 0.72, 36.37], [2.36, 5.81, 34.19], [3.91, 5.53, 32.05], [-0.17, 0.73, 29.88], [4.45, 4.01, 40.61], [-1.26, 3.71, 38.51], [-1.78, 5.21, 36.37], [4.45, 4.02, 34.19], [-1.27, 3.69, 32.05], [-1.78, 5.22, 29.96], [-0.74, 2.21, 40.61], [0.82, 1.91, 38.51], [0.3, 3.41, 36.37], [-0.73, 2.21, 34.19], [0.83, 1.9, 32.05], [0.29, 3.39, 29.9], [1.86, 3.11, 40.61], [3.41, 2.81, 38.51], [2.89, 4.31, 36.37], [1.85, 3.12, 34.18], [3.42, 2.84, 32.05], [2.87, 4.34, 29.9]], "largest_force_eV_per_A": 0.071}, "run_times": ["structure search with the learned potential PET-MAD and D3 (90 atoms): 111 s on 16 vCPUs (AMD EPYC).", "r²SCAN+rVV10 potentials and edges of a bulk crystal in our DFT code (3 atoms): 5 s on 16 vCPUs (AMD EPYC).", "HSE06 band edges of a bulk crystal in our DFT code (3 atoms): 8 s on 16 vCPUs (AMD EPYC).", "r²SCAN+rVV10 relaxation of a slab in our DFT code, 3 runs (42 to 90 atoms): 23 to 369 s each on 16 vCPUs (AMD EPYC, Intel Xeon).", "r²SCAN+rVV10 single point of a slab in our DFT code, 3 runs (42 to 90 atoms): 37 to 530 s each on 16 vCPUs (AMD EPYC, Intel Xeon)."]}